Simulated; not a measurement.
{"series": "Bi clusters on Mo(110), with half a layer of O in threefold hollows (2×1)", "what_changes": "the number of atoms", "about": "These values are gathered from the members' own records, and the series may have further members that aren't given here. A pair of members is compared in the methods that have both. The methods disagree on it if two put it in opposite orders, each by more than any stated margin, and it's otherwise too close to tell if one is within that margin. Signs are counted likewise. A percentage is null where the mean size is within the margin. Agreement between methods doesn't show that they're right.", "quantities": [{"quantity": "binding of the last atom, against a lone adatom, in eV", "methods_and_checks": ["Slab DFT in our DFT code, on the lowest flat and heaped clusters that a search with learned potentials and DFT found. Each semilocal method relaxed those, and any hybrid's or VASP's values are single points. A positive binding is a gain. One that breaks or much stretches a bond of the slab counts as reacted, and is used only where no other was found, or where most clusters react. A cluster is heaped if an atom sits on top of others, or stands over 1.2 Å above one and clearly further from the slab, so an upright one counts. Any other is called flat, and can be tilted, puckered or even three-dimensional. Either may be a saddle. This method missed our own marks against measurements. In r²SCAN+rVV10, dimers' binding on metals had a median error of 47% (0.09 eV; always guessing the measured median gives 34%), too strong in 6 of 14, with the right sign in 10 of 11 changes over 0.1 eV. Lone atoms' binding, nearly all on metals, had a median error of 26% (0.53 eV; always guessing the measured median gives 15%), too strong in 21 of 26, with the right sign in 48 of 62 changes over 0.1 eV. Whether the flat cluster of six is the lower gave the observed wetting in 50 of 59 pairs, and wrongly said 'wets' in 9 and 'does not wet' in 0, while guessing that metals alone are wetted gets 50. No nitride, silica or passivated face was among these. The search can miss a form's lowest cluster, and the slab, its mesh or a sheet's cell can be too small. A search of twice the effort from another seed, on 25 random pairs whose surface mostly stays intact, ended over 0.1 eV lower for 8 of 129 structures and as much higher for 1 (by at most 1.2 eV, or 11% of that one's binding against free atoms). It found 6 forms that the first hadn't, and missed 3. With a denser mesh (and a metal one layer thicker) or a wider sheet, the binding per atom of 12 clusters of four against free atoms moved by at most 0.09 eV (2%). Heaped less flat moved by at most 0.11 eV (10% of its mean size), but for one case whose new search missed the lowest heap, by 2.0 eV."], "members": [{"member": "2 atoms", "r²SCAN+rVV10": -0.06, "RPBE": -0.04, "PBEsol": -0.03}, {"member": "3 atoms", "r²SCAN+rVV10": -0.09, "RPBE": -0.1, "PBEsol": -0.04}, {"member": "4 atoms", "note": "Its flat form's atoms differ in height by 1.1 Å, so that form isn't a level layer. Its own record lists doubts.", "r²SCAN+rVV10": -0.48, "RPBE": -0.4, "PBEsol": -0.69}, {"member": "5 atoms", "note": "Its flat form's atoms differ in height by 1.1 Å, so that form isn't a level layer. Its own record lists doubts.", "r²SCAN+rVV10": -0.09, "RPBE": -0.02, "PBEsol": -0.02}, {"member": "6 atoms", "note": "Its flat form's atoms differ in height by 1.4 Å, so that form isn't a level layer. Its own record lists doubts.", "r²SCAN+rVV10": 0.02, "RPBE": -0.07, "PBEsol": 0.0}], "agreement": {"margin": 0.05, "all methods": {"on_each_member's_sign": {"agree": 1, "disagree": 0, "too_close_to_tell": 4}, "on_each_pair's_order": {"agree": 4, "disagree": 0, "too_close_to_tell": 6}}, "RPBE against r²SCAN+rVV10": {"on_each_member's_sign": {"agree": 2, "disagree": 0, "too_close_to_tell": 3}, "on_each_pair's_order": {"agree": 4, "disagree": 0, "too_close_to_tell": 6}, "mean_difference": 0.014, "mean_absolute_difference_as_percent_of_the_mean_size": 36.5, "mean_absolute_difference_in_changes_between_members_as_percent_of_their_mean_size": 40.8}, "PBEsol against r²SCAN+rVV10": {"on_each_member's_sign": {"agree": 1, "disagree": 0, "too_close_to_tell": 4}, "on_each_pair's_order": {"agree": 4, "disagree": 0, "too_close_to_tell": 6}, "mean_difference": -0.016, "mean_absolute_difference_as_percent_of_the_mean_size": 51.4, "mean_absolute_difference_in_changes_between_members_as_percent_of_their_mean_size": 61.2}}}, {"quantity": "heaped less flat, for the whole cluster (positive if flat is lower), in eV", "methods_and_checks": ["Slab DFT in our DFT code, on the lowest flat and heaped clusters that a search with learned potentials and DFT found. Each semilocal method relaxed those, and any hybrid's or VASP's values are single points. A positive binding is a gain. One that breaks or much stretches a bond of the slab counts as reacted, and is used only where no other was found, or where most clusters react. A cluster is heaped if an atom sits on top of others, or stands over 1.2 Å above one and clearly further from the slab, so an upright one counts. Any other is called flat, and can be tilted, puckered or even three-dimensional. Either may be a saddle. This method missed our own marks against measurements. In r²SCAN+rVV10, dimers' binding on metals had a median error of 47% (0.09 eV; always guessing the measured median gives 34%), too strong in 6 of 14, with the right sign in 10 of 11 changes over 0.1 eV. Lone atoms' binding, nearly all on metals, had a median error of 26% (0.53 eV; always guessing the measured median gives 15%), too strong in 21 of 26, with the right sign in 48 of 62 changes over 0.1 eV. Whether the flat cluster of six is the lower gave the observed wetting in 50 of 59 pairs, and wrongly said 'wets' in 9 and 'does not wet' in 0, while guessing that metals alone are wetted gets 50. No nitride, silica or passivated face was among these. The search can miss a form's lowest cluster, and the slab, its mesh or a sheet's cell can be too small. A search of twice the effort from another seed, on 25 random pairs whose surface mostly stays intact, ended over 0.1 eV lower for 8 of 129 structures and as much higher for 1 (by at most 1.2 eV, or 11% of that one's binding against free atoms). It found 6 forms that the first hadn't, and missed 3. With a denser mesh (and a metal one layer thicker) or a wider sheet, the binding per atom of 12 clusters of four against free atoms moved by at most 0.09 eV (2%). Heaped less flat moved by at most 0.11 eV (10% of its mean size), but for one case whose new search missed the lowest heap, by 2.0 eV."], "members": [{"member": "3 atoms", "r²SCAN+rVV10": 2.02, "RPBE": 1.29}, {"member": "4 atoms", "note": "Its flat form's atoms differ in height by 1.1 Å, so that form isn't a level layer. Its own record lists doubts.", "r²SCAN+rVV10": 0.93, "RPBE": 0.29, "PBEsol": 0.9}, {"member": "5 atoms", "note": "Its flat form's atoms differ in height by 1.1 Å, so that form isn't a level layer. Its own record lists doubts.", "r²SCAN+rVV10": 0.14, "PBEsol": 0.2}, {"member": "6 atoms", "note": "Its flat form's atoms differ in height by 1.4 Å, so that form isn't a level layer. Its own record lists doubts.", "r²SCAN+rVV10": 0.47, "PBEsol": 0.5}], "agreement": {"margin": 0.05, "all methods": {"on_each_member's_sign": {"agree": 4, "disagree": 0}, "on_each_pair's_order": {"agree": 4, "disagree": 0}}, "PBEsol against r²SCAN+rVV10": {"on_each_member's_sign": {"agree": 3, "disagree": 0}, "on_each_pair's_order": {"agree": 3, "disagree": 0}, "mean_difference": 0.02, "mean_absolute_difference_as_percent_of_the_mean_size": 7.8, "mean_absolute_difference_in_changes_between_members_as_percent_of_their_mean_size": 11.4}, "RPBE against r²SCAN+rVV10": {"on_each_member's_sign": {"agree": 2, "disagree": 0}, "on_each_pair's_order": {"agree": 1, "disagree": 0}, "mean_difference": -0.685, "mean_absolute_difference_as_percent_of_the_mean_size": 46.4, "mean_absolute_difference_in_changes_between_members_as_percent_of_their_mean_size": 8.3}}}]}